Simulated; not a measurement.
{"series": "Interstitial F at the 1/2⟨110⟩ 60° dislocation in fcc elements", "what_changes": "the host", "about": "These values are gathered from the members' own records, and the series may have further members that aren't given here. A pair of members is compared in the methods that have both. The methods disagree on it if two put it in opposite orders, each by more than any stated margin, and it's otherwise too close to tell if one is within that margin. Signs are counted likewise. A percentage is null where the mean size is within the margin. Agreement between methods doesn't show that they're right.", "quantities": [{"quantity": "the binding energy at the best place found, in eV (positive for attraction)", "methods_and_checks": ["Plane-wave PAW DFT, on periodic arrays of dislocations 1 to 4 nm apart. PBEsol relaxed the structures, or RPBE those of Fe, Co and Ni, and the other methods are single points. This kind of calculation narrowly missed its check against measurements. r²SCAN gave 9 of 13 bindings within a factor of 1.5 (median error 18%), while H in Al, N in Fe, O in Ta and Ag in Al were 36 to 70% too weak. Differences between like cases had 13 of 16 signs right, but a median error of 53%, where 50% was allowed. That covers only the hosts Al, Fe, Ni, Cu, Ag, Ta and W."], "members": [{"member": "Al", "r²SCAN": 0.7, "RPBE": 0.6}, {"member": "Cu", "RPBE": 1.0}, {"member": "Rh"}, {"member": "Ir"}, {"member": "Pt"}, {"member": "Au"}]}]}